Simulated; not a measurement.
{"formula": "Ba2Au7Ge", "space_group": "P-4m2", "property": "orbital make-up of the electronic states", "method": {"name": "r²SCAN, with Löwdin's projections of the states", "program": "our DFT code", "known_error": "In our tests on 61 crystals, our DFT code and VASP agreed within 0.05 eV on a centre and 1 point on a share nine times in ten, but another choice of orbitals often changes a share by 10 to 60% of itself, and typically moves a centre by 0.1 eV, or by 0.3 for an early metal's d and 0.7 for a metal's p."}, "notes": ["Our DFT code projects the states on free atoms' orbitals, made orthogonal by Löwdin's method, and our own script averages over energy, so counts and shares are approximate.", "A shell's centre is the mean energy of the middle 80% of its filled states, over all its element's atoms, and its marks are the means around their 10% and 90% points. Its count includes its share of the bonds, so a formally empty shell has one too.", "Energies are from the Fermi level, and states are counted down to −12 eV, or −17 for Ba 5p, Ge 4s and Ge 4p. A shell may have gaps between its marks, so its centre is a mean and needn't be a level. Weight in a distant band can pull a mark far out, and the centre too.", "Densities of states are of both spins, and are converged to about 5%, except beside narrow peaks and in dips. Those at the Fermi level are averaged over about 0.1 eV, so beside a steep edge they take in its tail.", "The rest of the states lies in shells that aren't named, such as most elements' outer s, or in no orbital, as between the atoms. Most metals' empty p shells aren't projected on, so their neighbours' counts and shares take in part of that weight.", "The empty d shell of Ba is projected on for the shares, and not for the counts.", "The d shell of Ba is wide enough to take in part of the neighbours' states, so its weight at the Fermi level can be too high.", "These states are calculated without spin–orbit coupling, which would split Au 5d and Ba 5p."], "caution": "The crystal's structure or ground state is in some doubt; see the notes after the results.", "values": {"filled_shells": {"Ba 5p": {"electrons_per_atom": 6.0, "centre_eV": -13.61, "lower_mark_eV": -13.7, "upper_mark_eV": -13.4}, "Au 5d": {"electrons_per_atom": 9.8, "centre_eV": -4.19, "lower_mark_eV": -5.7, "upper_mark_eV": -2.4}, "Ge 4s": {"electrons_per_atom": 1.7, "centre_eV": -8.23, "lower_mark_eV": -9.7, "upper_mark_eV": -2.5}, "Ge 4p": {"electrons_per_atom": 3.2, "centre_eV": -2.82, "lower_mark_eV": -6.2, "upper_mark_eV": -0.4}}, "states_at_the_fermi_level_per_eV_per_atom": 0.26, "mean_states_per_eV_per_atom_in_ranges_from_the_fermi_level": {"−1.5 to 0 eV": 0.38, "−0.3 to 0 eV": 0.3, "0 to 0.3 eV": 0.28, "0 to 1.5 eV": 0.38}, "shares_at_the_fermi_level_percent": {"Ba 5d": 22, "Ge 4p": 19, "Au 5d": 17, "Ge 4s": 2, "the rest": 39}, "states_at_the_fermi_level_per_eV_per_atom_of_its_element": {"Ba 5d": 0.29, "Au 5d": 0.065, "Ge 4s": 0.042, "Ge 4p": 0.51}}, "structure": {"cell": {"a": 4.841, "c": 10.424}, "sites": [["Ba", "2g", 0, 0.5, 0.243], ["Au", "1a", 0, 0, 0], ["Au", "1b", 0.5, 0.5, 0], ["Au", "1c", 0.5, 0.5, 0.5], ["Au", "2g", 0, 0.5, 0.6061], ["Au", "2g", 0, 0.5, 0.8664], ["Ge", "1d", 0, 0, 0.5]], "relaxed_in": "r²SCAN", "starting_structure": "a guess, made by putting other elements into a known structure and scaling its cell"}, "ground_state": {"method": "r²SCAN", "program": "our DFT code", "energy_above_hull_meV_per_atom": 69, "magnetic_order": "none"}, "notes_on_the_results": {"notes": ["Within 1.5 eV of the Fermi level the density of states, per eV and atom and averaged over about 0.1 eV, is highest (0.65) at the upper end of that range. Within 1.5 eV of the Fermi level it is lowest (0.26) at +0.35 eV.", "The remaining notes are on the crystal's structure and ground state.", "The crystal's relaxation moved far from the starting structure."]}, "run_times": {"this_property": ["Our DFT code, r²SCAN single point with density of states, 2 runs (10 atoms, 256 k-points, 1,372-point k-mesh for the density of states): 49 to 62 s each on 16 vCPUs.", "Of these, the runs added for the analysis of the shells (methods run: r²SCAN) used 17 vCPU-minutes.", "Of these, the runs added for the analysis of the Fermi level (methods run: r²SCAN) used 13 vCPU-minutes.", "A calculation may also rest on runs that weren't added for it."]}}